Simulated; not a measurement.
{"reaction": "AlCl3 + SiH2 → Al(SiH2Cl)Cl2", "what": "Insertion in the gas: SiH2 inserts into the Al–Cl bond.", "about": "One reaction of two uncharged molecules in the gas. The first is a precursor for atomic layer or chemical vapour deposition, a fragment of one or the product of its earlier exchanges, and the other a co-reactant, etchant, by-product or radical that it may meet. Such reactions run where doses overlap, and are only analogues of those on a surface. The reaction was listed by rule, so the same pair may react faster in another way, and its molecules may never have been made. Each is taken as a monomer, though some, such as BH3 and many of Al's, dimerise. Formulas show which atoms are joined, and no multiple bonds.", "method": {"program": "PySCF 2.15.1, in Gaussian basis sets with density fitting. Elements beyond Kr have scalar-relativistic core potentials, and lighter ones no relativity.", "search": "The learned potential OrbMol-v2 searched each molecule's shapes, conformers and spins. It sought the path from random guesses with the bonds half made, and by drawing the free molecules together, and followed each saddle down on both sides. Isomers of one complex are taken to interconvert freely.", "structures": "The lowest few forms of each molecule and the lowest path's saddles were relaxed in ωB97X-D3(BJ), in def2-TZVP with def2-SVP on C and H. So were that path's intermediates, and the reactants' complex and the deepest one where the potential binds them by over 34 kJ/mol, in one whole spin. That functional also gave the harmonic vibrations (by finite differences), the dipoles, the Mayer bond orders and the Hirshfeld charges, whose free atoms are spherical, spin-restricted Hartree–Fock ones.", "energies": "Single points on those structures in def2-TZVPD, with no counterpoise correction. ωB97M-V is the main method, and each molecule has the spin that is lowest in it. Open shells are unrestricted, and so is a singlet saddle, pair's complex or molecule with a partly filled d shell, where ωB97X-D3(BJ) finds that lower. Those states were tested for stability only in that functional, from which the others start. The d⁰ molecules of Cr, Ru and Os were tested too, unless a doubt says otherwise, but are taken as open shells only where all four functionals prefer that by 8 kJ/mol or more, since exact exchange favours it. Other singlet molecules are restricted and untested. r²SCAN has no exact exchange, and usually puts barriers too low. Spin–orbit coupling is left out, but for the levels of free O, OH and halogen atoms, which are from separate first-order PBE0 runs in our DFT code.", "CCSD(T)": "On restricted Hartree–Fock orbitals with a frozen core, in def2-TZVPP, plus MP2's change on going to def2-QZVPP. It isn't extrapolated to a complete basis. Transition metals' outer s and p shells, and the d shells of Ga to Br and In to I, are correlated in these valence bases with no counterpoise correction, which overbinds their saddles and complexes (by up to 26 kJ/mol, or 39%, in a few tests in MP2).", "thermal_terms": "Ideal gases at 1 bar, of rigid rotors with unscaled harmonic vibrations, each in one conformer. The entropy of modes under about 100 cm⁻¹ is damped by Grimme's formula. All the methods share these terms.", "rates": "Transition-state theory from the free reactants over each saddle, with Eckart's tunnelling. That is in series with their meeting, as hard spheres 5 Å across, and with the products' parting, by detailed balance with such a meeting (or for a single product, with its falling apart at kT/h). They're forward rates, in the limit of high pressure, with any complex in a steady state. An error of 10 kJ/mol changes one eightfold at 300 °C. The shared entropies' error can be tenfold too, and isn't in the spread."}, "known_errors": ["Against measurements on small molecules, ωB97M-V missed three of our five marks. Its reaction enthalpies are off by 7 kJ/mol on average (8%) in 27 cases with no transition metal, which passed, and by 20 (24%) in 14 with one, which missed. Its 16 rates of abstraction are off threefold on average, which passed. Its 12 other rates are off twentyfold, and their changes between like cases by 106%, which missed. The worst are its only two of transition metals: Ti(NMe2)4 with NH3 is ten million times too slow, for no known reason, and Fe(CO)4 with H2, which changes spin, 20,000 times too fast. Its 20 activation energies are off by 7 kJ/mol (42%), which missed. In that order CCSD(T), which lacks that Ti case, is off by 6%, 16%, elevenfold, eightfold and 21%. Four more cases have no calculated rate. Nearly all the rates are of silanes and germanes, and none is of Mo, W, Ru, Rh or Ir, nor of an exchange between centres, a silylation, an addition to an oxo or a transfer of O.", "In 47 random cases with a rate, most of them small, a separate search from other random starts gave one over ten times higher in 1 (2%), by 300,000 times, and over ten times lower in 2.", "DFT refines only the potential's lowest saddle for a stage, unless that fails. "], "molecules": {"AlCl3": {"spin": "singlet", "reacting_bonds": ["Al–Cl 2.07 Å, order 1.27"], "charges_e": ["Al +0.54"], "dipole_D": 0.0, "symmetry_number": 6}, "SiH2": {"spin": "singlet", "dipole_D": 0.27, "symmetry_number": 2}, "Al(SiH2Cl)Cl2": {"spin": "singlet", "reacting_bonds": ["Al–Si 2.42 Å, order 0.92", "Si–Cl 2.06 Å, order 1.12"], "charges_e": ["Al +0.45", "Si +0.19"], "dipole_D": 1.29, "symmetry_number": 1}}, "the_parted_bond_in_the_product": "Al–Cl 3.65 Å, order 0.04", "reaction_enthalpy_at_298_K_kJ_mol": {"ωB97M-V": -160.0, "PW6B95-D3(BJ)": -176.9, "PBE0-D3(BJ)": -191.2, "r²SCAN-D4": -188.6, "CCSD(T)": -162.6, "range": "31.2 kJ/mol, 18% of their mean size", "signs": "agree"}, "of_which_zero_point_kJ_mol": 15.6, "reaction_entropy_at_298_K_J_mol_K": -136.4, "ωB97M-V_reaction_free_energy_at_1_bar_kJ_mol": {"100 °C": -108.4, "200 °C": -93.8, "300 °C": -79.2, "400 °C": -64.6}, "paths": [{"whole_spin": "singlet", "tries": 64, "path": "The lowest found. A lower one may exist.", "stages": [{"no_barrier": "On the potential the free reactants can fall together into the product with no barrier. ωB97X-D3(BJ) single points at 26 places on that approach, from +0 to -205 kJ/mol over those molecules in their lowest spins, show none over 4 kJ/mol, though one between two of them wouldn't show, and that functional and basis tend to bind more than ωB97M-V does."}]}], "rates": {"no_saddle": "The methods enter only by the reaction's free energy, so their agreement says nothing of the rate's error.", "°C": [100, 200, 300, 400], "log10_rate_constant_cm3_per_molecule_and_s": {"hard spheres": [-9.4, -9.3, -9.3, -9.2]}, "ωB97M-V_log10_chance_per_collision": [0.0, 0.0, 0.0, 0.0], "ωB97M-V_limited_at_300_°C_by": "the reactants' meeting, so this is only a ceiling, and the need to line up can make the real rate far lower"}, "doubts": ["A single product has to lose its energy in collisions, so at a reactor's low pressure the rate can be far lower, or the product may fall apart in another way."], "run_times": ["search over shapes, conformers and spins, with the learned potential OrbMol-v2, 3 runs (3 to 7 atoms): 13 to 17 s each on 4 vCPUs (AMD EPYC, Intel Xeon).", "ωB97X-D3(BJ) relaxations and vibrations, and single points in four functionals, in PySCF, 2 runs (3 to 4 atoms): 13 to 68 s each on 4 vCPUs (AMD EPYC).", "ωB97X-D3(BJ) relaxations and vibrations, and single points in four functionals, in PySCF (7 atoms): 232 s on 8 vCPUs (AMD EPYC).", "search for a reaction's path, with the learned potential OrbMol-v2 (7 atoms): 91 s on 16 vCPUs (AMD EPYC).", "ωB97X-D3(BJ) single points along a path, in PySCF (7 atoms): 82 s on 8 vCPUs (AMD EPYC).", "CCSD(T) in a triple-zeta basis, and MP2 in that and a quadruple-zeta one, in PySCF, 2 runs (3 to 4 atoms): 7 to 81 s each on 4 vCPUs (AMD EPYC).", "CCSD(T) in a triple-zeta basis, and MP2 in that and a quadruple-zeta one, in PySCF (7 atoms): 296 s on 8 vCPUs (AMD EPYC)."]}